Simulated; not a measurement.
{"material": "Pnma LaScO₃(001) on Imma MgB₇(010)", "family": "junctions of semiconductors and insulators", "design": {"substrate": "MgB7", "film": "LaScO3", "fit": 1}, "method": "One abrupt interface between two stoichiometric slabs in vacuum, at 0 K, with the film strained to the substrate. Indices are on the axes of each space group's standard setting. Each crystal was relaxed beforehand in r²SCAN+rVV10 in VASP. The learned potential PET-MAD ranked its faces and endings, and with D3 chose the arrangement, and but for magnetic metals and some other magnets set the film's thinning and inner displacements and each slab's far face, which DFT holds as they are. r²SCAN+rVV10 in our DFT code (PAW, 480 eV, dipole correction) relaxed up to 6 Å on each side of the interface, and the same atoms of each slab alone, for up to three pairs of endings. The values are those of the pair with the highest work of separation less the cost of its two cuts, which is the potential's less what the bare slabs gain in DFT. Band edges are those of the unstrained bulk crystals in HSE06, plus any spin–orbit shift from r²SCAN in VASP, lined up by the atoms' potentials in each slab's middle, and followed to the interface along any field there.", "check_against_measurements": {"summary": "The valence offsets were compared with published measurements on 103 pairs, whatever face was measured, and the conduction offsets on 40, many of them derived from measured gaps. They were 0.91 and 0.93 eV off (root mean square). Half of the valence offsets were within 0.38 eV, but 19 missed by over 1 eV, and the worst by 3.9 eV. Sorted afterwards, those with a face that is said to be made neutral by a partly filled plane, or with a warning of a field, did no better than predicting no change, and those with a gap of over 6 eV were about 1.2 eV off. The work and the dipole are unchecked. About a fifth of the library was added after this comparison: most of its magnets, ordered alloys and semimetals, every crystal of over 24 atoms, and those with Pr, Nd or a noble gas.", "properties": {"valence offset": {"bar": "missed, with a mean error in a change of 0.92 eV, against a bar of 0.35 and 1.76 for predicting no change", "least_change_taken_as_resolved": "0.95 eV"}, "conduction offset": {"bar": "missed, with a mean error in a change of 0.70 eV, against a bar of 0.35 and 1.42 for predicting no change", "least_change_taken_as_resolved": "0.95 eV"}}}, "known_limit": "Our DFT code often warns that a k-mesh, which is shifted off Γ, lacks the crystal's symmetry. For 107 bulk crystals with that warning, the HSE06 gaps were within 0.1 eV of VASP's. Its effect on the slabs is untested.", "warnings": ["Only those faces of MgB₇ that have small cells were tried, so it may have one of lower energy.", "Nothing tests how far the two crystals would react in time, or whether this interface could be grown. Other faces, endings or oxygen contents can give very different values."], "caution": "Some of these results are doubtful; see the notes after them.", "substrate": {"formula": "MgB7", "space_group": "Imma", "lattice_lengths_A": [5.954, 10.416, 8.092], "face": "(010)", "cells_in_the_ending": 1, "outer_planes_before_relaxing": "Mg₂, B₄ at 1.0 Å, B₁₀ at 1.8 Å (the cut goes through a plane of Mg₄, and leaves it partly filled, with Mg₂)", "on_the_relaxed_bare_face": "each element's outermost atom lies at a depth of 0.0 Å for Mg and 1.5 Å for B", "hse06_gap_eV": 2.15, "r2scan_rvv10_gap_without_spin_orbit_coupling_eV": 1.67, "spin_orbit_coupling_included": false, "bare_ionisation_energy_eV": 4.61, "bare_electron_affinity_eV": 2.46}, "film": {"formula": "LaScO3", "space_group": "Pnma", "lattice_lengths_A": [5.786, 8.083, 5.672], "face": "(001)", "cells_in_the_ending": 1, "outer_planes_before_relaxing": "O₂, O at 0.6 Å, La₂Sc₂ at 1.2 Å, O at 1.7 Å", "on_the_relaxed_bare_face": "each element's outermost atom lies at a depth of 0.0 Å for O, 0.8 Å for La and 0.9 Å for Sc", "note": "The lattice lengths are the unstrained crystal's, and the bare levels the strained film's.", "hse06_gap_eV": 5.84, "r2scan_rvv10_gap_without_spin_orbit_coupling_eV": 4.51, "spin_orbit_coupling_included": true, "bare_ionisation_energy_eV": 6.52, "bare_electron_affinity_eV": 0.68}, "fit": "1 cell of LaScO₃(001) on 1 of MgB₇(010), with [100] along [100], in 48.2 Å² and 198 atoms; the film is strained by +2.9% and +0.1% in the plane and −1.1% along its normal", "values": {"valence_offset_eV": -2.32, "conduction_offset_eV": 1.37, "work_of_separation_J_per_m2": 2.28, "shortest_distance_across_A": 1.44, "interface_dipole_eV": -0.41, "alignment": "straddling (type I), with the lower conduction edge in MgB₇ and the higher valence edge in MgB₇"}, "standard_errors": {}, "definitions": {"valence_offset_eV": "The film's valence edge less the substrate's.", "conduction_offset_eV": "The film's conduction edge less the substrate's.", "work_of_separation_J_per_m2": "The energy to part the interface into two relaxed slabs, with the film still strained.", "shortest_distance_across_A": "The shortest distance between an atom of the substrate and one of the film.", "interface_dipole_eV": "How far joining raises the film's levels against the substrate's, from where a common vacuum level puts them."}, "search": ["the learned potential PET-MAD, with D3's dispersion, relaxed 48 placings of 2 pairs of endings, and has a work of separation of 2.39 J/m² for this one", "MgB₇ ends, before relaxing and in one cell of its face, in Mg₂, B₄ at 1.0 Å, B₁₀ at 1.8 Å (the cut goes through a plane of Mg₄, and leaves it partly filled, with Mg₂)", "LaScO₃ ends, before relaxing and in one cell of its face, in O₂, O at 0.6 Å, La₂Sc₂ at 1.2 Å, O at 1.7 Å"], "other_endings": ["in the same DFT with LaScO₃ ending in O, O at 0.5 Å, O at 1.1 Å, La₂Sc₂ at 1.7 Å (the cut goes through a plane of O₂, and leaves it partly filled, with O), which ranks 0.22 J/m² behind: valence offset −2.15 eV, conduction offset +1.54 eV, dipole +0.19 eV and work of separation 2.17 J/m², with a bare ionisation energy of 6.95 eV for LaScO₃ and O–B nearest across (its joined cell's furthest atom, of O, moved 0.84 Å; less sure, for next to no gap in the joined cell, states deep in a bare slab's gap and a rearranged bare slab)"], "bonding": "shortest distance across 1.44 Å (O–B, the film's atom first); contacts within 1.17 times their covalent radii and 0.7 Å of both atoms' shortest: O–B 2.1 per nm² at 1.44 Å, O–Mg 4.2 per nm² at 1.88 Å, La–B 10.4 per nm² at 3.04–3.32 Å", "structure": {"cell_A": [[5.954, 0.0, 0.0], [0.0, 8.092, 0.0], [0.0, 0.0, 53.76]], "symbols": "Mg Mg B B B B B B B B B B B B B B B B B B B B B B B B B B B B Mg Mg Mg Mg B B B B B B B B B B B B B B B B B B B B B B B B B B B B Mg Mg Mg Mg B B B B B B B B B B B B B B B B B B B B B B B B B B B B Mg Mg Mg Mg B B B B B B B B B B B B B B B B B B B B B B B B B B B B Mg Mg O O O La Sc Sc La O O O O O O La Sc Sc La O O O O O O La Sc Sc La O O O O O O La Sc Sc La O O O O O O La Sc Sc La O O O O O O La Sc Sc La O O O O O O La Sc Sc La O O O", "substrate_atoms": 128, "positions_from_the_learned_potential_A": [[4.5, 1.99, 6.78], [5.93, 5.22, 7.25], [3.0, 4.26, 7.77], [5.94, 7.85, 7.7], [2.96, 0.98, 8.15], [0.03, 3.06, 8.01], [2.97, 2.67, 8.46], [0.03, 1.39, 8.45], [4.45, 3.7, 8.58], [1.46, 0.35, 8.55], [1.52, 3.7, 8.55], [4.5, 0.35, 8.55], [3.91, 5.39, 8.75], [0.95, 6.78, 8.77], [2.05, 5.39, 8.74], [5.01, 6.77, 8.78], [2.05, 2.72, 10.05], [5.03, 1.33, 10.05], [3.91, 2.72, 10.07], [0.93, 1.33, 10.04], [1.52, 4.41, 10.21], [4.48, 7.73, 10.22], [4.45, 4.41, 10.23], [1.47, 7.73, 10.22], [2.98, 5.47, 10.27], [0.0, 6.68, 10.28], [2.98, 7.17, 10.9], [0.0, 4.97, 10.9], [2.98, 3.84, 11.12], [0.0, 0.2, 11.12], [1.49, 6.07, 11.98], [4.47, 6.07, 11.98], [2.98, 1.1, 11.98], [0.0, 2.95, 11.98], [0.0, 0.2, 12.85], [2.98, 3.85, 12.85], [0.0, 4.98, 13.11], [2.98, 7.16, 13.11], [0.0, 6.67, 13.73], [2.98, 5.47, 13.73], [1.47, 7.73, 13.77], [4.45, 4.41, 13.77], [4.48, 7.73, 13.77], [1.51, 4.41, 13.77], [0.93, 1.32, 13.92], [3.9, 2.72, 13.92], [5.03, 1.32, 13.92], [2.05, 2.72, 13.92], [5.03, 6.77, 15.25], [2.05, 5.37, 15.25], [0.93, 6.77, 15.25], [3.9, 5.37, 15.25], [4.48, 0.36, 15.4], [1.51, 3.68, 15.4], [1.47, 0.36, 15.4], [4.45, 3.68, 15.4], [0.0, 1.43, 15.45], [2.98, 2.62, 15.45], [0.0, 3.11, 16.06], [2.98, 0.93, 16.06], [0.0, 7.89, 16.32], [2.98, 4.24, 16.32], [4.47, 2.02, 17.19], [1.49, 2.02, 17.19], [0.0, 5.14, 17.19], [2.98, 7.0, 17.19], [2.98, 4.24, 18.06], [0.0, 7.89, 18.06], [2.98, 0.93, 18.32], [0.0, 3.11, 18.32], [2.98, 2.62, 18.93], [0.0, 1.43, 18.93], [4.45, 3.68, 18.98], [1.47, 0.36, 18.98], [1.51, 3.68, 18.98], [4.48, 0.36, 18.98], [3.9, 5.37, 19.13], [0.93, 6.77, 19.13], [2.05, 5.37, 19.13], [5.03, 6.77, 19.13], [2.05, 2.72, 20.46], [5.03, 1.32, 20.46], [3.9, 2.72, 20.46], [0.93, 1.32, 20.46], [1.51, 4.41, 20.61], [4.48, 7.73, 20.61], [4.45, 4.41, 20.61], [1.47, 7.73, 20.61], [2.98, 5.47, 20.66], [0.0, 6.67, 20.66], [2.98, 7.16, 21.27], [0.0, 4.98, 21.27], [2.98, 3.85, 21.53], [0.0, 0.2, 21.53], [1.49, 6.07, 22.4], [4.47, 6.07, 22.4], [2.98, 1.1, 22.4], [0.0, 2.95, 22.4], [5.95, 0.2, 23.24], [2.98, 3.86, 23.26], [0.0, 4.98, 23.48], [2.98, 7.17, 23.48], [5.95, 6.66, 24.12], [2.98, 5.47, 24.13], [1.45, 7.73, 24.14], [4.46, 4.42, 24.18], [4.49, 7.72, 24.16], [1.5, 4.42, 24.18], [0.92, 1.33, 24.3], [3.92, 2.74, 24.32], [5.02, 1.32, 24.31], [2.04, 2.74, 24.32], [5.04, 6.77, 25.66], [2.02, 5.35, 25.62], [0.91, 6.77, 25.64], [3.94, 5.35, 25.64], [4.53, 0.36, 25.8], [1.51, 3.7, 25.84], [1.45, 0.37, 25.72], [4.46, 3.69, 25.84], [5.92, 1.39, 25.87], [3.0, 2.68, 25.85], [5.92, 3.08, 26.34], [3.02, 1.05, 26.14], [0.05, 7.9, 26.79], [3.01, 4.25, 26.74], [1.45, 1.91, 27.41], [2.9, 7.05, 26.83], [5.29, 8.06, 46.97], [5.3, 3.7, 46.98], [1.13, 5.88, 46.45], [4.16, 1.84, 46.19], [1.15, 3.88, 46.08], [1.15, 7.89, 46.08], [4.58, 5.89, 46.24], [1.66, 1.84, 45.92], [3.12, 7.49, 45.05], [3.12, 4.27, 45.05], [0.24, 7.61, 44.34], [0.24, 4.15, 44.34], [4.58, 1.84, 43.92], [1.72, 5.88, 43.48], [4.33, 3.86, 43.36], [4.33, 7.91, 43.36], [1.07, 1.84, 43.27], [4.13, 5.88, 42.82], [2.6, 0.27, 42.22], [2.6, 3.4, 42.22], [5.56, 0.24, 41.69], [5.56, 3.43, 41.69], [1.17, 5.88, 41.13], [4.05, 1.84, 40.64], [1.38, 3.86, 40.56], [1.38, 7.91, 40.56], [4.66, 5.88, 40.49], [1.59, 1.84, 40.0], [3.15, 7.48, 39.44], [3.15, 4.29, 39.44], [0.17, 7.48, 38.89], [0.17, 4.29, 38.88], [4.56, 1.84, 38.32], [1.68, 5.88, 37.83], [4.35, 3.86, 37.76], [4.35, 7.91, 37.76], [1.07, 1.84, 37.68], [4.14, 5.88, 37.2], [2.58, 0.24, 36.63], [2.58, 3.43, 36.63], [5.56, 0.24, 36.08], [5.56, 3.43, 36.08], [1.17, 5.88, 35.52], [4.05, 1.84, 35.03], [1.38, 3.86, 34.95], [1.38, 7.91, 34.95], [4.66, 5.88, 34.88], [1.59, 1.84, 34.39], [3.15, 7.48, 33.83], [3.15, 4.29, 33.83], [0.1, 7.51, 33.29], [0.12, 4.25, 33.25], [4.54, 1.85, 32.66], [1.69, 5.89, 32.33], [4.32, 3.85, 32.11], [4.31, 7.93, 32.12], [1.03, 1.84, 32.12], [4.17, 5.89, 31.54], [2.34, 0.02, 31.34], [2.39, 3.7, 31.24], [5.47, 0.26, 30.35], [5.43, 3.48, 30.21], [1.05, 5.88, 29.87], [4.43, 1.68, 28.73], [1.45, 3.89, 29.54], [1.45, 7.88, 29.57], [4.69, 5.86, 29.3], [1.83, 1.84, 29.25], [3.22, 7.53, 28.62], [3.04, 4.25, 28.19]], "relaxed_positions_A": [[4.5, 1.99, 6.78], [5.93, 5.22, 7.25], [3.0, 4.26, 7.77], [5.94, 7.85, 7.7], [2.96, 0.98, 8.15], [0.03, 3.06, 8.01], [2.97, 2.67, 8.46], [0.03, 1.39, 8.45], [4.45, 3.7, 8.58], [1.46, 0.35, 8.55], [1.52, 3.7, 8.55], [4.5, 0.35, 8.55], [3.91, 5.39, 8.75], [0.95, 6.78, 8.77], [2.05, 5.39, 8.74], [5.01, 6.77, 8.78], [2.05, 2.72, 10.05], [5.03, 1.33, 10.05], [3.91, 2.72, 10.07], [0.93, 1.33, 10.04], [1.52, 4.41, 10.21], [4.48, 7.73, 10.22], [4.45, 4.41, 10.23], [1.47, 7.73, 10.22], [2.98, 5.47, 10.27], [0.0, 6.68, 10.28], [2.98, 7.17, 10.9], [0.0, 4.97, 10.9], [2.98, 3.84, 11.12], [0.0, 0.2, 11.12], [1.49, 6.07, 11.98], [4.47, 6.07, 11.98], [2.98, 1.1, 11.98], [0.0, 2.95, 11.98], [0.0, 0.2, 12.85], [2.98, 3.85, 12.85], [0.0, 4.98, 13.11], [2.98, 7.16, 13.11], [0.0, 6.67, 13.73], [2.98, 5.47, 13.73], [1.47, 7.73, 13.77], [4.45, 4.41, 13.77], [4.48, 7.73, 13.77], [1.51, 4.41, 13.77], [0.93, 1.32, 13.92], [3.9, 2.72, 13.92], [5.03, 1.32, 13.92], [2.05, 2.72, 13.92], [5.03, 6.77, 15.25], [2.05, 5.37, 15.25], [0.93, 6.77, 15.25], [3.9, 5.37, 15.25], [4.48, 0.36, 15.4], [1.51, 3.68, 15.4], [1.47, 0.36, 15.4], [4.45, 3.68, 15.4], [0.0, 1.43, 15.45], [2.98, 2.62, 15.45], [0.0, 3.11, 16.06], [2.98, 0.93, 16.06], [0.0, 7.89, 16.32], [2.98, 4.24, 16.32], [4.47, 2.02, 17.19], [1.49, 2.02, 17.19], [0.0, 5.14, 17.19], [2.98, 7.0, 17.19], [2.98, 4.24, 18.06], [0.0, 7.89, 18.06], [2.98, 0.93, 18.32], [0.0, 3.11, 18.32], [2.98, 2.62, 18.93], [0.0, 1.43, 18.93], [4.45, 3.68, 18.98], [1.47, 0.36, 18.98], [1.51, 3.68, 18.98], [4.48, 0.36, 18.98], [3.9, 5.37, 19.13], [0.93, 6.77, 19.13], [2.05, 5.37, 19.13], [5.03, 6.77, 19.13], [2.05, 2.72, 20.46], [5.03, 1.32, 20.46], [3.9, 2.72, 20.46], [0.93, 1.32, 20.46], [1.51, 4.41, 20.61], [4.48, 7.73, 20.61], [4.45, 4.41, 20.61], [1.47, 7.73, 20.61], [2.98, 5.47, 20.66], [0.0, 6.67, 20.66], [2.98, 7.16, 21.27], [0.0, 4.98, 21.27], [2.98, 3.85, 21.53], [0.0, 0.2, 21.53], [1.49, 6.07, 22.4], [4.47, 6.07, 22.4], [2.98, 1.1, 22.4], [0.0, 2.95, 22.4], [5.95, 0.22, 23.27], [2.98, 3.84, 23.28], [-0.0, 4.98, 23.52], [2.98, 7.16, 23.53], [5.95, 6.67, 24.14], [2.98, 5.46, 24.15], [1.46, 7.74, 24.17], [4.46, 4.41, 24.2], [4.49, 7.74, 24.19], [1.5, 4.41, 24.2], [0.91, 1.34, 24.34], [3.92, 2.73, 24.37], [5.03, 1.34, 24.35], [2.04, 2.74, 24.36], [5.05, 6.77, 25.68], [2.01, 5.34, 25.64], [0.9, 6.76, 25.66], [3.94, 5.35, 25.65], [4.54, 0.38, 25.82], [1.47, 3.7, 25.86], [1.41, 0.38, 25.78], [4.48, 3.69, 25.87], [5.91, 1.46, 25.92], [3.0, 2.71, 25.9], [5.91, 3.11, 26.57], [3.01, 1.05, 26.09], [0.03, 7.9, 26.81], [2.99, 4.26, 26.76], [1.45, 1.94, 27.48], [2.92, 7.03, 26.83], [5.3, 8.04, 47.03], [5.31, 3.67, 47.04], [1.14, 5.86, 46.5], [4.17, 1.82, 46.25], [1.17, 3.85, 46.14], [1.17, 7.86, 46.14], [4.59, 5.86, 46.3], [1.67, 1.81, 45.98], [3.13, 7.46, 45.11], [3.13, 4.24, 45.11], [0.25, 7.59, 44.4], [0.25, 4.12, 44.4], [4.6, 1.81, 43.98], [1.73, 5.85, 43.54], [4.34, 3.83, 43.42], [4.34, 7.88, 43.42], [1.08, 1.81, 43.33], [4.14, 5.86, 42.88], [2.61, 0.24, 42.28], [2.61, 3.38, 42.28], [5.57, 0.21, 41.75], [5.57, 3.4, 41.75], [1.18, 5.85, 41.18], [4.06, 1.81, 40.7], [1.39, 3.83, 40.62], [1.39, 7.88, 40.62], [4.67, 5.86, 40.55], [1.6, 1.81, 40.06], [3.16, 7.45, 39.5], [3.16, 4.26, 39.5], [0.18, 7.45, 38.94], [0.18, 4.26, 38.94], [4.58, 1.81, 38.38], [1.69, 5.85, 37.89], [4.36, 3.83, 37.82], [4.36, 7.88, 37.82], [1.08, 1.81, 37.74], [4.15, 5.85, 37.26], [2.59, 0.22, 36.69], [2.59, 3.4, 36.69], [5.57, 0.21, 36.14], [5.57, 3.4, 36.14], [1.18, 5.85, 35.57], [4.06, 1.81, 35.09], [1.39, 3.83, 35.01], [1.39, 7.88, 35.01], [4.67, 5.86, 34.94], [1.6, 1.81, 34.45], [3.16, 7.45, 33.88], [3.16, 4.26, 33.89], [0.12, 7.48, 33.36], [0.14, 4.22, 33.34], [4.54, 1.82, 32.73], [1.7, 5.86, 32.37], [4.33, 3.82, 32.17], [4.33, 7.9, 32.17], [1.04, 1.82, 32.14], [4.2, 5.86, 31.6], [2.39, -0.01, 31.37], [2.42, 3.67, 31.27], [5.53, 0.26, 30.45], [5.48, 3.43, 30.36], [1.07, 5.86, 29.91], [4.49, 1.71, 28.86], [1.46, 3.87, 29.57], [1.5, 7.86, 29.61], [4.7, 5.81, 29.33], [1.88, 1.81, 29.3], [3.25, 7.52, 28.61], [3.02, 4.28, 28.2]], "largest_force_eV_per_A": 0.066}, "notes_on_the_results": {"warnings": ["Alone, the slab of MgB₇ has states deep in its gap, as a face that isn't fully reconstructed does. Its bare levels, the dipole and the work may therefore be far from a real surface's, and so may the line-up where the crystals hardly bond.", "The joined cell has next to no gap in r²SCAN, so the offsets depend on how the states there are filled.", "Alone, the slab of MgB₇ has rearranged, moving an atom of Mg by 1.7 Å. Its bare levels are that slab's, and the work is measured against it."]}, "run_times": ["structure search with the learned potential PET-MAD and D3 (198 atoms): 713 s on 16 vCPUs (AMD EPYC).", "r²SCAN+rVV10 potentials and edges of a bulk crystal in our DFT code, 2 runs (20 to 32 atoms): 11 s each on 16 vCPUs (AMD EPYC, Intel Xeon).", "HSE06 band edges of a bulk crystal in our DFT code (32 atoms): 22 s on 16 vCPUs (Intel Xeon).", "HSE06 band edges of a bulk crystal in our DFT code (20 atoms): 10 s on 60 vCPUs (AMD EPYC).", "r²SCAN+rVV10 relaxation of a slab in our DFT code, 5 runs (70 to 198 atoms): 83 to 1,982 s each on 16 vCPUs (AMD EPYC, Intel Xeon).", "r²SCAN+rVV10 single point of a slab in our DFT code, 5 runs (70 to 198 atoms): 50 to 349 s each on 16 vCPUs (AMD EPYC, Intel Xeon)."]}